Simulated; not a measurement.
{"formula": "Sn2Se3", "space_group": "Pnma", "property": "electric field gradients and quadrupole couplings", "method": {"name": "r²SCAN+rVV10", "program": "dft", "known_error": "In our tests on 74 crystals, 83 quadrupole couplings of various elements lay typically 10% from the measured ones, and within 25% four times in five, though small ones can be far off."}, "notes": ["The gradients are for atoms at rest. Vzz is the tensor's principal value of largest size. A site's number counts its element's sites in the structure's order.", "Spin–orbit coupling is left out, which can move the gradients at and beside Sn. In our tests it moved some heavy elements' by next to nothing, and Bi's in Bi₂Se₃ by over half."], "caution": "Some of these results are doubtful; see the notes after them.", "values": {"sites": {"Sn1": {"Vzz_1e21_V_per_m2": -11.9, "asymmetry": 0.54}, "Sn2": {"Vzz_1e21_V_per_m2": -3.24, "asymmetry": 0.35}, "Se1": {"Vzz_1e21_V_per_m2": -7.98, "asymmetry": 0.38, "Vzz_axis": "at 68° to its shortest bond (to Sn)"}, "Se2": {"Vzz_1e21_V_per_m2": -9.88, "asymmetry": 0.96, "Vzz_axis": "at 79° to its shortest bond (to Sn)"}, "Se3": {"Vzz_1e21_V_per_m2": 11.0, "asymmetry": 0.16, "Vzz_axis": "at 22° to its shortest bond (to Sn)"}}}, "structure": {"cell": {"a": 9.372, "b": 3.929, "c": 14.643}, "sites": [["Sn", "4c", 0.0229, 0.25, 0.1655], ["Sn", "4c", 0.1624, 0.25, 0.5522], ["Se", "4c", 0.0212, 0.25, 0.3904], ["Se", "4c", 0.1608, 0.25, 0.9925], ["Se", "4c", 0.2848, 0.25, 0.7154]], "relaxed_in": "r²SCAN+rVV10", "starting_structure": "a guess, made by putting other elements into another crystal's structure, and relaxing or resizing it with learned potentials"}, "ground_state": {"method": "r²SCAN+rVV10", "program": "dft", "energy_above_hull_meV_per_atom": 6, "magnetic_order": "none"}, "notes_on_the_results": {"notes": ["By Löwdin's projections, Se1's p orbital along the axis of Vzz holds 1.56 electrons, and the two across it 1.45 each on average; Se2's p orbital along the axis of Vzz holds 1.57 electrons, and the two across it 1.45 each on average; Se3's p orbital along the axis of Vzz holds 1.39 electrons, and the two across it 1.53 each on average. These counts move charge from anions to cations, so they compare only between sites with like neighbours, and to about 0.03 electron. In our tests an imbalance of under 0.2 electron followed the gradient poorly.", "Where the asymmetry is near 1, Vzz's sign and axis say little.", "The remaining notes are on the crystal's structure and ground state.", "In r²SCAN+rVV10, a gap as narrow as this crystal's is often half the real one, or less."]}, "run_times": {"this_property": ["r²SCAN+rVV10 single point with electric field gradients (20 atoms, 72 k-points): 20 s on 16 vCPUs (AMD EPYC).", "r²SCAN+rVV10 single point (20 atoms, 72 k-points): 23 s on 16 vCPUs (AMD EPYC).", "Together these used 11 vCPU-minutes."]}}